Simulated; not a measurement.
{"material": "Cmc2₁ Ca₃Ti₂O₇(110) on Pmc2₁ AlGaN₂(100) [wurtzite (11-20)]", "family": "junctions of semiconductors and insulators", "design": {"substrate": "AlGaN2", "film": "Ca3Ti2O7", "fit": 1}, "method": "One abrupt interface between two stoichiometric slabs in vacuum, at 0 K, with the film strained to the substrate. Indices are on the axes of each space group's standard setting. Each crystal was relaxed beforehand in r²SCAN+rVV10 in VASP. The learned potential PET-MAD ranked its faces and endings, and with D3 chose the arrangement, and but for magnetic metals and some other magnets set the film's thinning and inner displacements and each slab's far face, which DFT holds as they are. r²SCAN+rVV10 in our DFT code (PAW, 480 eV, dipole correction) relaxed up to 6 Å on each side of the interface, and the same atoms of each slab alone, for up to three pairs of endings. The values are those of the pair with the highest work of separation less the cost of its two cuts, which is the potential's less what the bare slabs gain in DFT. Band edges are those of the unstrained bulk crystals in HSE06, plus any spin–orbit shift from r²SCAN in VASP, lined up by the atoms' potentials in each slab's middle, and followed to the interface along any field there.", "check_against_measurements": {"summary": "The valence offsets were compared with published measurements on 103 pairs, whatever face was measured, and the conduction offsets on 40, many of them derived from measured gaps. They were 0.91 and 0.93 eV off (root mean square). Half of the valence offsets were within 0.38 eV, but 19 missed by over 1 eV, and the worst by 3.9 eV. Sorted afterwards, those with a face that is said to be made neutral by a partly filled plane, or with a warning of a field, did no better than predicting no change, and those with a gap of over 6 eV were about 1.2 eV off. The work and the dipole are unchecked. About a fifth of the library was added after this comparison: most of its magnets, ordered alloys and semimetals, every crystal of over 24 atoms, and those with Pr, Nd or a noble gas.", "properties": {"valence offset": {"bar": "missed, with a mean error in a change of 0.92 eV, against a bar of 0.35 and 1.76 for predicting no change", "least_change_taken_as_resolved": "0.95 eV"}, "conduction offset": {"bar": "missed, with a mean error in a change of 0.70 eV, against a bar of 0.35 and 1.42 for predicting no change", "least_change_taken_as_resolved": "0.95 eV"}}}, "known_limit": "Our DFT code often warns that a k-mesh, which is shifted off Γ, lacks the crystal's symmetry. For 107 bulk crystals with that warning, the HSE06 gaps were within 0.1 eV of VASP's. Its effect on the slabs is untested.", "warnings": ["Under this face, AlGaN₂'s ordered cell has planes with unlike shares of Ga and Al, where a random alloy's are alike. So its bare levels and the values belong to this ordering and ending, and needn't be the alloy's.", "AlGaN₂ is a small ordered cell, which stands for a crystal whose mixed atoms are usually disordered. Its gap and band edges may differ from a random one's by a few tenths of an eV.", "Nothing tests how far the two crystals would react in time, or whether this interface could be grown. Other faces, endings or oxygen contents can give very different values."], "caution": "Some of these results are doubtful; see the notes after them.", "substrate": {"formula": "AlGaN2", "space_group": "Pmc2_1", "lattice_lengths_A": [3.141, 5.435, 5.088], "face": "(100)", "cells_in_the_ending": 1, "outer_planes_before_relaxing": "Al₂N₂, Ga₂N₂ at 1.6 Å", "on_the_relaxed_bare_face": "each element's outermost atom lies at a depth of 0.0 Å for N, 0.2 Å for Al and 1.5 Å for Ga", "hse06_gap_eV": 4.39, "r2scan_rvv10_gap_without_spin_orbit_coupling_eV": 3.55, "spin_orbit_coupling_included": true, "bare_ionisation_energy_eV": 6.69, "bare_electron_affinity_eV": 2.3}, "film": {"formula": "Ca3Ti2O7", "space_group": "Cmc2_1", "lattice_lengths_A": [19.41, 5.4, 5.436], "face": "(110)", "cells_in_the_ending": 1, "outer_planes_before_relaxing": "O, CaO at 0.9 Å, TiO₂ at 1.2 Å, Ca at 1.7 Å (the cut goes through a plane of CaO₂, and leaves it partly filled, with O)", "on_the_relaxed_bare_face": "each element's outermost atom lies at a depth of 0.0 Å for O, 0.5 Å for Ca and 0.9 Å for Ti", "note": "The lattice lengths are the unstrained crystal's, and the bare levels the strained film's.", "hse06_gap_eV": 4.03, "r2scan_rvv10_gap_without_spin_orbit_coupling_eV": 2.87, "spin_orbit_coupling_included": false, "bare_ionisation_energy_eV": 6.83, "bare_electron_affinity_eV": 2.79}, "fit": "1 cell of Ca₃Ti₂O₇(110) on 2 of AlGaN₂(100), with [001] along [010], in 55.3 Å² and 192 atoms; the film is strained by +1.0% and +0.0% in the plane and −0.3% along its normal", "values": {"valence_offset_eV": -1.13, "conduction_offset_eV": -1.49, "work_of_separation_J_per_m2": 2.57, "shortest_distance_across_A": 1.75, "interface_dipole_eV": -0.99, "alignment": "staggered (type II), with the lower conduction edge in Ca₃Ti₂O₇ and the higher valence edge in AlGaN₂"}, "standard_errors": {}, "definitions": {"valence_offset_eV": "The film's valence edge less the substrate's.", "conduction_offset_eV": "The film's conduction edge less the substrate's.", "work_of_separation_J_per_m2": "The energy to part the interface into two relaxed slabs, with the film still strained.", "shortest_distance_across_A": "The shortest distance between an atom of the substrate and one of the film.", "interface_dipole_eV": "How far joining raises the film's levels against the substrate's, from where a common vacuum level puts them."}, "search": ["the learned potential PET-MAD, with D3's dispersion, relaxed 32 placings of 2 pairs of endings, and has a work of separation of 2.67 J/m² for this one", "AlGaN₂ ends, before relaxing and in one cell of its face, in Al₂N₂, Ga₂N₂ at 1.6 Å", "Ca₃Ti₂O₇ ends, before relaxing and in one cell of its face, in O, CaO at 0.9 Å, TiO₂ at 1.2 Å, Ca at 1.7 Å (the cut goes through a plane of CaO₂, and leaves it partly filled, with O)", "AlGaN₂'s indices are on its ordered cell's axes, and its (100) is the (11-20) face of its parent wurtzite"], "other_endings": ["in the same DFT with AlGaN₂ ending in Ga₂N₂, Al₂N₂ at 1.6 Å, which ranks 0.67 J/m² behind: valence offset −0.91 eV, conduction offset −1.26 eV, dipole −1.05 eV and work of separation 1.90 J/m², with a bare ionisation energy of 6.97 eV for AlGaN₂ and O–Ga nearest across (its joined cell's furthest atom, of Ca, moved 0.72 Å)"], "bonding": "shortest distance across 1.75 Å (O–Al, the film's atom first); contacts within 1.17 times their covalent radii and 0.7 Å of both atoms' shortest: O–Al 7.2 per nm² at 1.75–1.86 Å, Ti–N 3.6 per nm² at 1.97–2.19 Å, Ca–N 3.6 per nm² at 2.26–2.38 Å", "structure": {"cell_A": [[0.0, 5.435, 0.0], [-10.175, 0.0, 0.0], [0.0, 0.0, 53.76]], "symbols": "Ga Ga N N Al Al N N Ga Ga N N Al Al N N Ga Ga N N Al Al N N Ga Ga N N Al Al N N Ga Ga N N Al Al N N Ga Ga N N Al Al N N Ga Ga N N Al Al N N Ga Ga N N Al Al N N Ga Ga N N Al Al N N Ga Ga N N Al Al N N Ga Ga N N Al Al N N Ga Ga N N Al Al N N O Ca O Ti O O Ca Ti O Ca O O O O Ca O Ti Ca O O Ti O O Ca Ca O O Ti O O Ca Ti O Ca O O O O Ca O Ti Ca O O Ti O O Ca Ca O O Ti O O Ca Ti O Ca O O O O Ca O Ti Ca O O Ti O O Ca Ca O O Ti O O Ca Ti O Ca O O O O Ca O Ti Ca O O Ti O Ca O", "substrate_atoms": 96, "positions_from_the_learned_potential_A": [[-0.12, 4.7, 7.62], [-2.66, 0.74, 7.62], [-1.93, 4.48, 7.44], [-4.47, 0.95, 7.44], [-2.54, 3.6, 8.94], [-10.17, 1.84, 8.95], [-4.43, 3.59, 8.97], [-1.88, 1.85, 8.97], [-0.0, 4.53, 10.57], [-2.55, 0.91, 10.57], [-1.97, 4.48, 10.55], [-4.51, 0.95, 10.55], [-2.55, 3.62, 12.12], [-0.0, 1.82, 12.12], [-4.44, 3.58, 12.12], [-1.89, 1.85, 12.12], [-0.0, 4.52, 13.69], [-2.55, 0.92, 13.69], [-1.96, 4.49, 13.69], [-4.51, 0.94, 13.69], [-2.54, 3.62, 15.26], [-0.0, 1.82, 15.26], [-4.43, 3.58, 15.26], [-1.89, 1.85, 15.26], [-0.0, 4.52, 16.83], [-2.55, 0.92, 16.83], [-1.96, 4.49, 16.83], [-4.51, 0.94, 16.83], [-2.54, 3.62, 18.4], [-0.0, 1.82, 18.4], [-4.43, 3.58, 18.4], [-1.89, 1.85, 18.4], [-0.01, 4.52, 19.96], [-2.54, 0.92, 20.01], [-1.97, 4.49, 19.99], [-4.49, 0.94, 19.98], [-2.55, 3.63, 21.57], [-0.01, 1.82, 21.54], [-4.43, 3.57, 21.54], [-1.9, 1.85, 21.64], [-0.05, 4.52, 23.07], [-2.54, 0.94, 23.28], [-1.98, 4.52, 23.15], [-4.5, 0.91, 23.17], [-2.46, 3.63, 24.74], [-10.15, 1.83, 24.62], [-4.32, 3.49, 24.67], [-1.83, 1.83, 25.0], [-5.21, 4.7, 7.62], [-7.75, 0.74, 7.62], [-7.02, 4.48, 7.44], [-9.56, 0.95, 7.44], [-7.63, 3.6, 8.94], [-5.08, 1.84, 8.95], [-9.52, 3.59, 8.97], [-6.97, 1.85, 8.97], [-5.09, 4.53, 10.57], [-7.63, 0.91, 10.57], [-7.05, 4.48, 10.55], [-9.6, 0.95, 10.55], [-7.63, 3.62, 12.12], [-5.09, 1.82, 12.12], [-9.53, 3.58, 12.12], [-6.98, 1.85, 12.12], [-5.09, 4.52, 13.69], [-7.63, 0.92, 13.69], [-7.05, 4.49, 13.69], [-9.6, 0.94, 13.69], [-7.63, 3.62, 15.26], [-5.09, 1.82, 15.26], [-9.52, 3.58, 15.26], [-6.98, 1.85, 15.26], [-5.09, 4.52, 16.83], [-7.63, 0.92, 16.83], [-7.05, 4.49, 16.83], [-9.6, 0.94, 16.83], [-7.63, 3.62, 18.4], [-5.09, 1.82, 18.4], [-9.52, 3.58, 18.4], [-6.98, 1.85, 18.4], [-5.07, 4.52, 19.97], [-7.63, 0.92, 19.95], [-7.03, 4.51, 19.92], [-9.6, 0.94, 19.97], [-7.62, 3.63, 21.44], [-5.07, 1.8, 21.56], [-9.52, 3.59, 21.5], [-6.96, 1.87, 21.5], [-5.03, 4.48, 23.14], [-7.64, 0.94, 23.04], [-7.0, 4.56, 22.93], [-9.59, 0.91, 23.08], [-7.84, 3.71, 24.33], [-5.14, 1.83, 24.66], [-9.62, 3.54, 24.55], [-7.05, 2.05, 24.56], [-5.86, 2.08, 46.32], [-7.72, 0.94, 45.81], [-7.76, 4.11, 45.85], [-6.04, 3.61, 45.41], [-2.15, 2.12, 45.28], [-4.14, 4.16, 45.4], [-4.24, 1.02, 45.07], [-2.56, 3.62, 44.41], [-6.23, 0.11, 44.23], [-0.84, 0.98, 43.81], [-6.38, 2.84, 43.77], [-8.73, 1.34, 43.83], [-0.8, 4.07, 43.75], [-3.04, 0.09, 43.34], [-8.61, 3.74, 43.57], [-3.28, 2.82, 42.93], [-6.95, 1.13, 42.84], [-5.13, 4.11, 42.29], [-5.25, 1.09, 41.91], [-7.6, 5.07, 41.86], [-3.27, 1.13, 41.82], [-1.32, 1.35, 41.6], [-7.69, 2.35, 41.4], [-1.59, 3.72, 41.41], [-9.44, 0.99, 40.68], [-3.35, 5.08, 40.65], [-9.69, 4.03, 40.45], [-7.76, 3.89, 40.25], [-3.46, 2.36, 40.25], [-5.78, 3.83, 40.09], [-5.9, 1.39, 39.71], [-4.01, 3.89, 39.22], [-7.78, 0.07, 39.08], [-2.35, 0.99, 38.72], [-7.9, 2.79, 38.66], [-0.06, 1.32, 38.49], [-2.25, 4.01, 38.38], [-4.59, 0.08, 38.21], [-10.15, 3.71, 38.15], [-4.71, 2.79, 37.79], [-8.49, 1.17, 37.65], [-6.61, 4.11, 37.16], [-6.72, 1.11, 36.78], [-9.02, 5.06, 36.63], [-4.74, 1.17, 36.62], [-2.8, 1.29, 36.43], [-9.14, 2.34, 36.21], [-3.06, 3.72, 36.2], [-0.73, 0.99, 35.49], [-4.81, 5.08, 35.46], [-0.97, 4.03, 35.26], [-9.22, 3.89, 35.06], [-4.92, 2.36, 35.06], [-7.24, 3.83, 34.9], [-7.36, 1.39, 34.53], [-5.47, 3.89, 34.03], [-9.25, 0.07, 33.9], [-3.81, 0.99, 33.53], [-9.36, 2.79, 33.48], [-1.53, 1.32, 33.3], [-3.71, 4.01, 33.2], [-6.05, 0.08, 33.02], [-1.44, 3.71, 32.97], [-6.17, 2.79, 32.6], [-9.95, 1.17, 32.47], [-8.07, 4.11, 31.97], [-8.18, 1.11, 31.59], [-0.3, 5.06, 31.45], [-6.2, 1.17, 31.44], [-4.26, 1.29, 31.24], [-0.4, 2.33, 30.99], [-4.5, 3.72, 31.03], [-2.1, 0.95, 30.24], [-6.32, 4.99, 30.43], [-2.39, 4.02, 30.12], [-0.5, 3.82, 29.81], [-6.46, 2.3, 29.91], [-8.7, 3.84, 29.69], [-8.84, 1.34, 29.34], [-6.94, 3.91, 28.98], [-0.56, 5.43, 28.5], [-5.17, 1.05, 28.52], [-0.66, 2.75, 28.28], [-2.9, 1.26, 27.96], [-4.98, 3.96, 28.42], [-7.32, 0.1, 28.0], [-2.82, 3.61, 27.95], [-7.49, 2.78, 27.42], [-1.44, 0.89, 26.92], [-9.46, 4.12, 26.85], [-9.58, 1.14, 26.22], [-1.87, 4.67, 26.17], [-7.5, 1.21, 26.28], [-5.4, 1.08, 26.28], [-5.66, 4.2, 26.35], [-7.56, 4.92, 25.57]], "relaxed_positions_A": [[-0.12, 4.7, 7.62], [-2.66, 0.74, 7.62], [-1.93, 4.48, 7.44], [-4.47, 0.95, 7.44], [-2.54, 3.6, 8.94], [-10.17, 1.84, 8.95], [-4.43, 3.59, 8.97], [-1.88, 1.85, 8.97], [-0.0, 4.53, 10.57], [-2.55, 0.91, 10.57], [-1.97, 4.48, 10.55], [-4.51, 0.95, 10.55], [-2.55, 3.62, 12.12], [-0.0, 1.82, 12.12], [-4.44, 3.58, 12.12], [-1.89, 1.85, 12.12], [-0.0, 4.52, 13.69], [-2.55, 0.92, 13.69], [-1.96, 4.49, 13.69], [-4.51, 0.94, 13.69], [-2.54, 3.62, 15.26], [-0.0, 1.82, 15.26], [-4.43, 3.58, 15.26], [-1.89, 1.85, 15.26], [-0.0, 4.52, 16.83], [-2.55, 0.92, 16.83], [-1.96, 4.49, 16.83], [-4.51, 0.94, 16.83], [-2.54, 3.62, 18.4], [-0.0, 1.82, 18.4], [-4.43, 3.58, 18.4], [-1.89, 1.85, 18.4], [-0.01, 4.52, 19.96], [-2.54, 0.93, 20.01], [-1.97, 4.49, 19.99], [-4.49, 0.94, 19.98], [-2.55, 3.63, 21.58], [-0.01, 1.82, 21.54], [-4.43, 3.57, 21.54], [-1.9, 1.85, 21.64], [-0.05, 4.52, 23.08], [-2.54, 0.94, 23.29], [-1.98, 4.52, 23.15], [-4.5, 0.91, 23.17], [-2.46, 3.63, 24.75], [-10.16, 1.82, 24.63], [-4.32, 3.5, 24.68], [-1.83, 1.83, 25.0], [-5.21, 4.7, 7.62], [-7.75, 0.74, 7.62], [-7.02, 4.48, 7.44], [-9.56, 0.95, 7.44], [-7.63, 3.6, 8.94], [-5.08, 1.84, 8.95], [-9.52, 3.59, 8.97], [-6.97, 1.85, 8.97], [-5.09, 4.53, 10.57], [-7.63, 0.91, 10.57], [-7.05, 4.48, 10.55], [-9.6, 0.95, 10.55], [-7.63, 3.62, 12.12], [-5.09, 1.82, 12.12], [-9.53, 3.58, 12.12], [-6.98, 1.85, 12.12], [-5.09, 4.52, 13.69], [-7.63, 0.92, 13.69], [-7.05, 4.49, 13.69], [-9.6, 0.94, 13.69], [-7.63, 3.62, 15.26], [-5.09, 1.82, 15.26], [-9.52, 3.58, 15.26], [-6.98, 1.85, 15.26], [-5.09, 4.52, 16.83], [-7.63, 0.92, 16.83], [-7.05, 4.49, 16.83], [-9.6, 0.94, 16.83], [-7.63, 3.62, 18.4], [-5.09, 1.82, 18.4], [-9.52, 3.58, 18.4], [-6.98, 1.85, 18.4], [-5.08, 4.52, 19.97], [-7.64, 0.92, 19.96], [-7.03, 4.52, 19.92], [-9.6, 0.94, 19.97], [-7.62, 3.64, 21.45], [-5.07, 1.81, 21.56], [-9.52, 3.59, 21.51], [-6.97, 1.88, 21.5], [-5.04, 4.48, 23.15], [-7.64, 0.94, 23.05], [-7.0, 4.56, 22.94], [-9.59, 0.92, 23.09], [-7.84, 3.71, 24.33], [-5.13, 1.83, 24.66], [-9.62, 3.54, 24.56], [-7.04, 2.05, 24.56], [-5.86, 2.08, 46.33], [-7.72, 0.94, 45.82], [-7.75, 4.1, 45.86], [-6.04, 3.6, 45.42], [-2.14, 2.11, 45.29], [-4.13, 4.15, 45.41], [-4.23, 1.01, 45.08], [-2.55, 3.61, 44.42], [-6.23, 0.11, 44.24], [-0.83, 0.97, 43.82], [-6.37, 2.83, 43.78], [-8.72, 1.33, 43.84], [-0.8, 4.06, 43.76], [-3.04, 0.08, 43.35], [-8.6, 3.73, 43.58], [-3.28, 2.81, 42.94], [-6.95, 1.13, 42.85], [-5.13, 4.1, 42.3], [-5.24, 1.09, 41.92], [-7.59, 5.07, 41.87], [-3.26, 1.12, 41.83], [-1.31, 1.35, 41.61], [-7.68, 2.34, 41.41], [-1.58, 3.71, 41.42], [-9.44, 0.98, 40.69], [-3.34, 5.07, 40.66], [-9.68, 4.03, 40.46], [-7.76, 3.88, 40.26], [-3.46, 2.36, 40.26], [-5.78, 3.82, 40.1], [-5.89, 1.38, 39.72], [-4.0, 3.88, 39.23], [-7.78, 0.06, 39.09], [-2.34, 0.99, 38.73], [-7.9, 2.78, 38.67], [-0.06, 1.31, 38.5], [-2.24, 4.0, 38.39], [-4.58, 0.07, 38.22], [-10.15, 3.7, 38.16], [-4.7, 2.79, 37.8], [-8.48, 1.16, 37.66], [-6.61, 4.1, 37.17], [-6.71, 1.11, 36.79], [-9.01, 5.06, 36.64], [-4.73, 1.16, 36.63], [-2.8, 1.28, 36.44], [-9.14, 2.34, 36.22], [-3.05, 3.71, 36.21], [-0.72, 0.98, 35.5], [-4.8, 5.07, 35.47], [-0.97, 4.03, 35.27], [-9.22, 3.88, 35.07], [-4.92, 2.36, 35.07], [-7.24, 3.82, 34.91], [-7.36, 1.38, 34.54], [-5.47, 3.88, 34.04], [-9.24, 0.06, 33.91], [-3.8, 0.99, 33.54], [-9.36, 2.78, 33.49], [-1.52, 1.31, 33.31], [-3.7, 4.0, 33.21], [-6.05, 0.07, 33.03], [-1.43, 3.7, 32.98], [-6.16, 2.79, 32.61], [-9.94, 1.16, 32.48], [-8.07, 4.1, 31.98], [-8.17, 1.11, 31.6], [-0.3, 5.06, 31.46], [-6.19, 1.16, 31.45], [-4.26, 1.28, 31.25], [-0.39, 2.32, 30.99], [-4.5, 3.71, 31.03], [-2.09, 0.95, 30.25], [-6.32, 4.99, 30.44], [-2.39, 4.01, 30.13], [-0.5, 3.82, 29.82], [-6.47, 2.29, 29.92], [-8.7, 3.84, 29.7], [-8.84, 1.34, 29.34], [-6.94, 3.91, 28.99], [-0.56, 5.42, 28.52], [-5.16, 1.05, 28.53], [-0.66, 2.73, 28.29], [-2.91, 1.25, 27.98], [-4.98, 3.95, 28.43], [-7.31, 0.1, 28.0], [-2.81, 3.62, 27.96], [-7.49, 2.77, 27.43], [-1.44, 0.89, 26.94], [-9.46, 4.12, 26.87], [-9.57, 1.14, 26.22], [-1.86, 4.66, 26.18], [-7.5, 1.2, 26.28], [-5.41, 1.08, 26.28], [-5.67, 4.19, 26.36], [-7.56, 4.92, 25.58]], "largest_force_eV_per_A": 0.042}, "notes_on_the_results": {"warnings": ["Ca₃Ti₂O₇'s bare levels, and so the dipole, are those of its partly filled plane, and may be far from a real surface's. So may the line-up, where the crystals hardly bond."]}, "run_times": ["structure search with the learned potential PET-MAD and D3 (192 atoms): 462 s on 16 vCPUs (AMD EPYC).", "r²SCAN+rVV10 potentials and edges of a bulk crystal in our DFT code, 2 runs (8 to 24 atoms): 5 to 9 s each on 16 vCPUs (AMD EPYC).", "HSE06 band edges of a bulk crystal in our DFT code (8 atoms): 7 s on 16 vCPUs (AMD EPYC).", "HSE06 band edges of a bulk crystal in our DFT code (24 atoms): 19 s on 60 vCPUs (AMD EPYC).", "r²SCAN+rVV10 relaxation of a slab in our DFT code, 5 runs (96 to 192 atoms): 48 to 497 s each on 16 vCPUs (AMD EPYC).", "r²SCAN+rVV10 single point of a slab in our DFT code, 5 runs (96 to 192 atoms): 26 to 159 s each on 16 vCPUs (AMD EPYC)."]}